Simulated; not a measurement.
{"series": "Core-level shifts of Si in β-Ga₂O₃", "what_changes": "its site, its partner and the charge", "about": "These values are gathered from the members' own records, and the series may have further members that aren't given here. A pair of members is compared in the methods that have both. The methods disagree on it if two put it in opposite orders, each by more than any stated margin, and it's otherwise too close to tell if one is within that margin. Signs are counted likewise. A percentage is null where the mean size is within the margin. Agreement between methods doesn't show that they're right.", "quantities": [{"quantity": "its Si 2p shift, against the line of Si_Ga(+1) in the same crystal, in eV", "methods_and_checks": ["Each is a ΔSCF shift in VASP, with a whole core hole, on r²SCAN's structure in a cell of 170 sites, and is positive for a higher binding energy. A small v is a vacancy. This method missed its lab check: r²SCAN's shifts of hosts' atoms were a mean 56% off those measured for the same bonds at surfaces, at interfaces and in films, mostly too large at charged defects and too small at neutral ones, and its shifts of guests were 89% off. That of Si–H in silicon had the wrong sign, and no metal's line was checked. In our tests on a few gas molecules, the frozen core of this PAW file for Si made Si 2p shifts about 10% larger than all-electron ΔSCF's in PySCF with bonds to F or Cl, and about 20% with bonds to O."], "members": [{"member": "Al_Ga–Si_Ga(+1)", "note": "The Si has 4 O at 1.65 to 1.66 Å. The site of Ga that holds Al is of kind 2 of 2, which has 6 O at 1.94 to 2.07 Å in the perfect crystal. The site of Ga that holds Si is of kind 1 of 2, which has 4 O at 1.84 to 1.87 Å in the perfect crystal.", "r²SCAN": 0.0, "HSE06": 0.0, "PBEsol": 0.0}, {"member": "Be_Ga–Si_Ga(0)", "note": "The Si has 4 O at 1.64 to 1.67 Å. The site of Ga that holds Be is of kind 1 of 2, which has 4 O at 1.84 to 1.87 Å in the perfect crystal. The site of Ga that holds Si is of kind 1 of 2, which has 4 O at 1.84 to 1.87 Å in the perfect crystal.", "r²SCAN": -0.41, "HSE06": -0.42, "PBEsol": -0.39}, {"member": "C_O–Si_Ga(-1)", "note": "The Si has 3 O at 1.69 to 1.70 Å and 1 C at 1.76 Å. The site of O that holds C is of kind 1 of 3, which has 4 Ga at 1.87 to 2.07 Å in the perfect crystal. The site of Ga that holds Si is of kind 1 of 2, which has 4 O at 1.84 to 1.87 Å in the perfect crystal.", "r²SCAN": -1.86, "HSE06": -1.85, "PBEsol": -1.7}, {"member": "Ca_Ga–Si_Ga(0)", "note": "The Si has 4 O at 1.61 to 1.66 Å. The site of Ga that holds Ca is of kind 2 of 2, which has 6 O at 1.94 to 2.07 Å in the perfect crystal. The site of Ga that holds Si is of kind 1 of 2, which has 4 O at 1.84 to 1.87 Å in the perfect crystal.", "r²SCAN": -0.43, "HSE06": -0.43, "PBEsol": -0.42}, {"member": "In_Ga–Si_Ga(+1)", "note": "The Si has 4 O at 1.64 to 1.66 Å. The site of Ga that holds In is of kind 2 of 2, which has 6 O at 1.94 to 2.07 Å in the perfect crystal. The site of Ga that holds Si is of kind 1 of 2, which has 4 O at 1.84 to 1.87 Å in the perfect crystal.", "r²SCAN": 0.0, "HSE06": 0.0, "PBEsol": -0.01}, {"member": "Li_Ga–Si_Ga(-1)", "note": "The Si has 4 O at 1.61 to 1.68 Å. The site of Ga that holds Si is of kind 1 of 2, which has 4 O at 1.84 to 1.87 Å in the perfect crystal. The site of Ga that holds Li is of kind 2 of 2, which has 6 O at 1.94 to 2.07 Å in the perfect crystal.", "r²SCAN": -0.83, "HSE06": -0.84, "PBEsol": -0.81}, {"member": "Mg_Ga–Si_Ga(0)", "note": "The Si has 4 O at 1.63 to 1.67 Å. The site of Ga that holds Mg is of kind 2 of 2, which has 6 O at 1.94 to 2.07 Å in the perfect crystal. The site of Ga that holds Si is of kind 1 of 2, which has 4 O at 1.84 to 1.87 Å in the perfect crystal.", "r²SCAN": -0.39, "HSE06": -0.4, "PBEsol": -0.38}, {"member": "N_O–Si_Ga(0)", "note": "The Si has 3 O at 1.67 Å and 1 N at 1.70 Å. The site of O that holds N is of kind 1 of 3, which has 4 Ga at 1.87 to 2.07 Å in the perfect crystal. The site of Ga that holds Si is of kind 1 of 2, which has 4 O at 1.84 to 1.87 Å in the perfect crystal.", "r²SCAN": -0.88, "HSE06": -0.88, "PBEsol": -0.81}, {"member": "Si_Ga–H_i(0)", "note": "The Si has 1 H at 1.55 Å and 4 O at 1.70 to 1.75 Å. The site of Ga that holds Si is of kind 1 of 2, which has 4 O at 1.84 to 1.87 Å in the perfect crystal.", "r²SCAN": -0.88, "HSE06": -0.88, "PBEsol": -0.84}, {"member": "Si_Ga–O_i(+1)", "note": "The Si has 4 O at 1.63 to 1.65 Å. The site of Ga that holds Si is of kind 1 of 2, which has 4 O at 1.84 to 1.87 Å in the perfect crystal. The site of O that holds O and O is of kind 3 of 3, which has 3 Ga at 1.84 to 1.94 Å in the perfect crystal.", "r²SCAN": 0.13, "HSE06": 0.14, "PBEsol": 0.1}, {"member": "Si_Ga–O_i(-1)", "note": "The Si has 5 O at 1.70 to 1.78 Å. The site of Ga that holds Si is of kind 1 of 2, which has 4 O at 1.84 to 1.87 Å in the perfect crystal.", "r²SCAN": -1.08, "HSE06": -1.11, "PBEsol": -1.05}, {"member": "Si_Ga–Zn_Ga(0)", "note": "The Si has 4 O at 1.62 to 1.67 Å. The site of Ga that holds Si is of kind 1 of 2, which has 4 O at 1.84 to 1.87 Å in the perfect crystal. The site of Ga that holds Zn is of kind 1 of 2, which has 4 O at 1.84 to 1.87 Å in the perfect crystal.", "r²SCAN": -0.52, "HSE06": -0.53, "PBEsol": -0.5}, {"member": "Si_Ga–v_Ga(-2)", "note": "The Si has 6 O at 1.75 to 1.85 Å. The empty site of Ga is of kind 1 of 2, which has 4 O at 1.84 to 1.87 Å in the perfect crystal. The empty site of Ga is of kind 1 of 2, which has 4 O at 1.84 to 1.87 Å in the perfect crystal.", "r²SCAN": -1.23, "HSE06": -1.26, "PBEsol": -1.21}], "agreement": {"margin": 0.1, "all methods": {"on_each_member's_sign": {"agree": 10, "disagree": 0, "too_close_to_tell": 3}, "on_each_pair's_order": {"agree": 69, "disagree": 0, "too_close_to_tell": 9}}, "HSE06 against r²SCAN": {"on_each_member's_sign": {"agree": 11, "disagree": 0, "too_close_to_tell": 2}, "on_each_pair's_order": {"agree": 70, "disagree": 0, "too_close_to_tell": 8}, "mean_difference": -0.00615, "mean_absolute_difference_as_percent_of_the_mean_size": 1.4, "mean_absolute_difference_in_changes_between_members_as_percent_of_their_mean_size": 2.1}, "PBEsol against r²SCAN": {"on_each_member's_sign": {"agree": 10, "disagree": 0, "too_close_to_tell": 3}, "on_each_pair's_order": {"agree": 69, "disagree": 0, "too_close_to_tell": 9}, "mean_difference": 0.0277, "mean_absolute_difference_as_percent_of_the_mean_size": 5.1, "mean_absolute_difference_in_changes_between_members_as_percent_of_their_mean_size": 7.1}}}]}